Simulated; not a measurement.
{"material": "P6₃/mmc Ti₂AlN(0001) on Cmce LaOS(111)", "family": "metals on semiconductors and insulators", "design": {"substrate": "LaOS", "film": "Ti2AlN", "fit": 1}, "method": "One abrupt interface between two stoichiometric slabs in vacuum, at 0 K, with the film strained to the substrate. Indices are on the axes of each space group's standard setting. Each crystal was relaxed beforehand in r²SCAN+rVV10 in VASP. The learned potential PET-MAD ranked its faces and endings, and with D3 chose the arrangement, and but for magnetic metals and some other magnets set the film's thinning and inner displacements and each slab's far face, which DFT holds as they are. r²SCAN+rVV10 in our DFT code (PAW, 480 eV, dipole correction) relaxed up to 6 Å on each side of the interface, and the same atoms of each slab alone, for up to three pairs of endings. The values are those of the pair with the highest work of separation less the cost of its two cuts, which is the potential's less what the bare slabs gain in DFT. Band edges are those of the unstrained bulk crystals in HSE06, plus any spin–orbit shift from r²SCAN in VASP, lined up by the atoms' potentials in each slab's middle, and followed to the interface along any field there.", "check_against_measurements": {"summary": "The barriers were compared with published measurements on 249 pairs, whatever face was measured and with a pair's two barriers related by its measured gap, and were 0.45 eV off for electrons and 0.53 for holes (root mean square), with the largest misses on wide gaps. Their differences between two substrates under one metal beat predicting none, though for electrons only narrowly without the gaps of over 5 eV, but those between two metals on one substrate didn't: they were 0.44 eV off against 0.38, though 70% of those measured at 0.2 eV or more had the right sign. The works were compared with those of 62 pairs, mostly from liquid drops on ceramics or glass and then raised by 28% (the median by which the solid metals' calculated surface energies exceed their liquids' measured surface tensions), and were 0.76 J/m² too high on average, most of all on nitrides, SiC and diamond, and their differences were worse than predicting none (1.04 against 0.54 J/m²). The dipole is unchecked. Where two metals' barriers were calculated to differ by 0.65 eV or more, the measured difference was typically a third of that, so a ranking of metals is the calculation's, and may not hold in real contacts. The 25 electron barriers that were calculated at 0.6 eV or less, with 1.5 eV or more for holes, were 0.5 eV too low on average. About a fifth of the library was added after this comparison: most of its magnets, ordered alloys and semimetals, every crystal of over 24 atoms, and those with Pr, Nd or a noble gas. Eleven electron barriers with those metals, seven of them Cr's, were then 0.77 eV off, or 0.43 without Cr on BN, which was 2.2 eV too low. Three more were stopped unfinished.", "properties": {"electron barrier": {"bar": "missed, with an error in a change of substrate of 0.63 eV, against a bar of 0.40 and 1.31 for predicting no change", "least_change_taken_as_resolved": "0.65 eV"}, "hole barrier": {"bar": "missed, with an error in a change of substrate of 0.80 eV, against a bar of 0.40 and 1.71 for predicting no change", "least_change_taken_as_resolved": "0.8 eV"}}, "failed": {"a barrier's change between two metals on one substrate": "an error of 0.44 eV, against a bar of 0.40 and 0.38 for predicting no change", "work of separation": "an error in a change of 1.04 J/m², against a bar of 0.45 and 0.54 for predicting no change"}}, "known_limit": "Against measurements of liquid metals on crystals with a gap, this method's works of separation did worse than predicting no change. They are those of ideal, clean faces, and can be many times the measured ones, above all on diamond, SiC and nitrides. Our DFT code often warns that a k-mesh, which is shifted off Γ, lacks the crystal's symmetry. For 107 bulk crystals with that warning, the HSE06 gaps were within 0.1 eV of VASP's. Its effect on the slabs is untested.", "warnings": ["Nothing tests how far the two crystals would react in time, or whether this interface could be grown. Other faces, endings or oxygen contents can give very different values."], "caution": "Some of these results are doubtful; see the notes after them.", "substrate": {"formula": "LaOS", "space_group": "Cmce", "lattice_lengths_A": [13.189, 5.927, 5.923], "face": "(111)", "cells_in_the_ending": 1, "outer_planes_before_relaxing": "La₂, O₂S at 0.4 Å, S₂ at 1.4 Å, O₂S at 2.4 Å", "on_the_relaxed_bare_face": "each element's outermost atom lies at a depth of 0.0 Å for S, 0.6 Å for La and 0.8 Å for O", "hse06_gap_eV": 2.51, "r2scan_rvv10_gap_without_spin_orbit_coupling_eV": 1.82, "spin_orbit_coupling_included": true, "bare_ionisation_energy_eV": 3.67, "bare_electron_affinity_eV": 1.15}, "film": {"formula": "Ti2AlN", "space_group": "P6_3/mmc", "lattice_lengths_A": [2.975, 2.975, 13.605], "face": "(0001)", "cells_in_the_ending": 1, "outer_planes_before_relaxing": "Ti, N at 1.2 Å, Ti at 2.3 Å", "on_the_relaxed_bare_face": "each element's outermost atom lies at a depth of 0.0 Å for Ti, 1.1 Å for N and 4.5 Å for Al", "note": "The lattice lengths are the unstrained crystal's, and the bare levels the strained film's.", "bare_work_function_eV": 4.89}, "fit": "15 cells of Ti₂AlN(0001) on 2 of LaOS(111), with [11-20] along [11-2], in 116.0 Å² and 240 atoms; the film is strained by +5.0% and −3.9% in the plane and −0.1% along its normal", "values": {"electron_barrier_eV": 2.42, "hole_barrier_eV": 0.1, "work_of_separation_J_per_m2": 1.59, "shortest_distance_across_A": 2.38, "interface_dipole_eV": 1.33}, "standard_errors": {"electron_barrier_eV": 0.2, "hole_barrier_eV": 0.2, "interface_dipole_eV": 0.2}, "definitions": {"electron_barrier_eV": "The substrate's conduction edge less the Fermi level.", "hole_barrier_eV": "The Fermi level less the substrate's valence edge.", "work_of_separation_J_per_m2": "The energy to part the interface into two relaxed slabs, with the film still strained.", "shortest_distance_across_A": "The shortest distance between an atom of the substrate and one of the film.", "interface_dipole_eV": "How far joining raises the film's levels against the substrate's, from where a common vacuum level puts them.", "standard_errors": "Rough allowances for tied endings, a field in a slab, charge in r²SCAN's bands or a semimetal's gap on the k-mesh. They aren't statistical, and leave out the method's own error."}, "search": ["the learned potential PET-MAD, with D3's dispersion, relaxed 32 placings of 2 pairs of endings, and has a work of separation of 1.80 J/m² for this one", "LaOS ends, before relaxing and in one cell of its face, in La₂, O₂S at 0.4 Å, S₂ at 1.4 Å, O₂S at 2.4 Å", "Ti₂AlN ends, before relaxing and in one cell of its face, in Ti, N at 1.2 Å, Ti at 2.3 Å"], "other_endings": ["in the same DFT with Ti₂AlN ending in Al, Ti at 2.2 Å, which ranks 0.52 J/m² behind: electron barrier 2.41 eV, hole barrier 0.10 eV, dipole +0.59 eV and work of separation 1.05 J/m², with a bare work function of 4.16 eV for Ti₂AlN and Al–S nearest across (its joined cell's furthest atom, of S, moved 2.70 Å; less sure, for charge in r²SCAN's own bands, a rearranged joined cell and the start of a reaction or of mixing)"], "bonding": "shortest distance across 2.38 Å (Ti–S, the film's atom first); contacts within 1.17 times their covalent radii and 0.7 Å of both atoms' shortest: Ti–S 5.2 per nm² at 2.38–2.49 Å, Ti–La 6.0 per nm² at 3.30–4.13 Å", "structure": {"cell_A": [[4.8, 8.019, 0.0], [-9.66, 8.019, 0.0], [0.0, 0.0, 48.0]], "symbols": "La La O S O S S O S O La La La La O S O S S O S O La La La La O S O S S O S O La La La La O S O S S O S O La La La La O S O S S O S O La La La La O S O S S O S O La La La La O S O S S O S O La La La La O S O S S O S O La La La La O S O S S O S O La La La La O S O S S O S O La La Al Ti N Ti Al Ti N Ti Al Ti N Ti Al Ti N Ti Al Ti N Ti Al Ti N Ti Al Ti N Ti Al Ti N Ti Al Ti N Ti Al Ti N Ti Al Ti N Ti Al Ti N Ti Al Ti N Ti Al Ti N Ti Al Ti N Ti Al Ti N Ti Al Ti N Ti Al Ti N Ti Al Ti N Ti Al Ti N Ti Al Ti N Ti Al Ti N Ti Al Ti N Ti Al Ti N Ti Al Ti N Ti Al Ti N Ti Al Ti N Ti Al Ti N Ti Al Ti N Ti Al Ti N Ti", "substrate_atoms": 120, "positions_from_the_learned_potential_A": [[-5.36, 13.8, 8.0], [-4.13, 9.63, 8.01], [2.69, 7.4, 8.24], [-8.62, 8.36, 7.42], [-5.56, 11.46, 8.18], [0.32, 3.4, 9.16], [-0.28, 5.41, 9.17], [-6.1, 13.5, 10.14], [-8.54, 8.38, 9.52], [-4.91, 9.45, 10.17], [-6.54, 11.17, 10.34], [1.87, 7.13, 10.42], [-3.19, 10.0, 11.74], [-4.39, 13.99, 11.75], [-4.89, 11.69, 12.04], [0.86, 4.64, 12.05], [3.6, 7.65, 12.09], [0.24, 7.75, 13.05], [-7.59, 9.75, 13.06], [-3.69, 9.86, 14.03], [1.46, 4.83, 14.05], [-4.88, 13.83, 14.08], [3.09, 7.51, 14.41], [-5.35, 11.52, 14.41], [-0.78, 6.34, 15.69], [0.44, 2.33, 15.69], [-2.47, 8.04, 16.03], [-6.38, 9.02, 16.05], [-3.66, 12.01, 16.07], [-6.99, 12.12, 17.05], [2.07, 6.1, 17.05], [-1.26, 6.22, 18.02], [-5.77, 9.2, 18.05], [-0.02, 2.17, 18.07], [-4.14, 11.89, 18.4], [4.31, 7.88, 18.4], [-8.01, 10.71, 19.69], [0.44, 6.7, 19.69], [-0.04, 4.39, 20.02], [-6.38, 13.39, 20.04], [-8.46, 8.36, 20.06], [-4.56, 8.48, 21.04], [-5.16, 10.48, 21.04], [1.21, 2.57, 21.95], [-5.76, 13.59, 22.04], [-0.02, 6.54, 22.07], [-8.98, 8.27, 22.38], [-0.5, 4.19, 22.38], [1.61, 7.05, 23.78], [-6.71, 11.06, 23.68], [-7.22, 8.77, 23.91], [-3.54, 9.92, 24.3], [1.26, 4.71, 23.93], [-4.73, 12.89, 24.98], [-5.31, 14.95, 25.03], [0.57, 6.7, 25.87], [-3.77, 9.62, 27.63], [-7.49, 10.81, 25.88], [0.45, 4.34, 26.03], [-8.0, 8.59, 26.08], [-2.93, 5.78, 8.0], [-1.7, 1.61, 8.01], [-4.54, 7.4, 8.24], [-1.39, 8.36, 7.42], [-3.13, 3.44, 8.18], [-2.11, 11.42, 9.16], [-2.71, 13.43, 9.17], [-3.67, 5.48, 10.14], [-1.31, 8.38, 9.52], [2.32, 9.45, 10.17], [0.69, 11.17, 10.34], [-5.36, 7.13, 10.42], [-0.76, 1.98, 11.74], [-1.96, 5.97, 11.75], [-2.46, 3.67, 12.04], [-1.56, 12.66, 12.05], [-3.63, 7.65, 12.09], [-6.99, 7.75, 13.05], [-0.36, 9.75, 13.06], [-1.26, 1.84, 14.03], [-5.77, 4.83, 14.05], [-2.45, 5.81, 14.08], [-4.14, 7.51, 14.41], [-2.92, 3.5, 14.41], [-3.21, 14.36, 15.69], [-1.99, 10.35, 15.69], [4.76, 8.04, 16.03], [0.85, 9.02, 16.05], [-1.23, 3.99, 16.07], [-4.56, 4.1, 17.05], [-5.16, 6.1, 17.05], [-3.69, 14.24, 18.02], [1.46, 9.2, 18.05], [-2.45, 10.19, 18.07], [-1.71, 3.87, 18.4], [-2.92, 7.88, 18.4], [-0.78, 10.71, 19.69], [-6.79, 6.7, 19.69], [-2.47, 12.41, 20.02], [-3.95, 5.38, 20.04], [-1.23, 8.36, 20.06], [2.67, 8.48, 21.04], [-2.73, 2.46, 21.04], [-1.2, 10.6, 21.97], [-3.33, 5.57, 22.05], [-7.25, 6.55, 22.04], [-1.75, 8.27, 22.38], [-2.95, 12.22, 22.36], [-5.59, 7.06, 23.72], [0.44, 11.1, 23.74], [0.0, 8.79, 23.95], [-0.91, 1.95, 24.54], [-1.22, 12.75, 23.94], [-2.24, 4.76, 25.05], [-2.89, 6.8, 25.02], [-6.58, 6.76, 25.85], [1.93, 9.49, 27.62], [-0.54, 10.83, 25.92], [-2.12, 12.46, 26.04], [-0.87, 8.57, 26.08], [-6.68, 9.59, 40.58], [-6.54, 11.34, 38.35], [-8.03, 10.44, 37.19], [-6.63, 9.54, 36.03], [-6.5, 11.3, 33.82], [-6.62, 9.55, 31.61], [-8.03, 10.44, 30.49], [-6.56, 11.34, 29.26], [-5.38, 6.92, 40.58], [-5.25, 8.66, 38.35], [-6.74, 7.77, 37.19], [-5.33, 6.87, 36.03], [-5.21, 8.62, 33.82], [-5.33, 6.87, 31.59], [-6.75, 7.76, 30.49], [-5.25, 8.69, 29.32], [-4.09, 4.24, 40.58], [-3.95, 5.99, 38.35], [-5.44, 5.09, 37.19], [-4.04, 4.2, 36.03], [-3.92, 5.95, 33.82], [-4.03, 4.19, 31.59], [-5.45, 5.09, 30.46], [-3.96, 5.94, 29.3], [-5.08, 12.26, 40.58], [-4.94, 14.01, 38.35], [-6.43, 13.11, 37.19], [-5.03, 12.22, 36.03], [-4.9, 13.97, 33.82], [-5.03, 12.21, 31.59], [-6.43, 13.11, 30.46], [-4.92, 13.99, 29.29], [-3.78, 9.59, 40.58], [-3.65, 11.34, 38.35], [-5.14, 10.44, 37.19], [-3.73, 9.54, 36.03], [-3.61, 11.3, 33.82], [-3.74, 9.54, 31.61], [-5.15, 10.45, 30.45], [-3.65, 11.33, 29.33], [-2.49, 6.92, 40.58], [-2.35, 8.66, 38.35], [-3.84, 7.77, 37.19], [-2.44, 6.87, 36.03], [-2.31, 8.62, 33.82], [-2.46, 6.87, 31.6], [-3.85, 7.76, 30.44], [-2.34, 8.67, 29.37], [-1.2, 4.24, 40.58], [-1.06, 5.99, 38.35], [-2.55, 5.09, 37.19], [-1.15, 4.2, 36.03], [-1.02, 5.95, 33.82], [-1.16, 4.2, 31.6], [-2.55, 5.11, 30.46], [-1.06, 5.99, 29.31], [0.09, 1.57, 40.58], [0.23, 3.32, 38.35], [-1.26, 2.42, 37.19], [0.14, 1.52, 36.03], [0.27, 3.28, 33.82], [0.13, 1.53, 31.63], [-1.26, 2.42, 30.45], [0.24, 3.33, 29.37], [-8.28, 6.92, 40.58], [-8.14, 8.66, 38.35], [-4.83, 15.78, 37.19], [-8.23, 6.87, 36.03], [-8.1, 8.62, 33.82], [-8.23, 6.86, 31.62], [-4.81, 15.77, 30.5], [-8.14, 8.67, 29.39], [-2.18, 12.26, 40.58], [-6.85, 5.99, 38.35], [-3.53, 13.11, 37.19], [-2.13, 12.22, 36.03], [-6.81, 5.95, 33.82], [-2.13, 12.22, 31.6], [-3.53, 13.14, 30.47], [-6.85, 5.99, 29.31], [-0.89, 9.59, 40.58], [-0.75, 11.34, 38.35], [-2.24, 10.44, 37.19], [-0.84, 9.54, 36.03], [-0.71, 11.3, 33.82], [-0.85, 9.55, 31.62], [-2.23, 10.46, 30.46], [-0.73, 11.34, 29.3], [0.4, 6.92, 40.58], [0.54, 8.66, 38.35], [-0.95, 7.77, 37.19], [0.45, 6.87, 36.03], [0.58, 8.62, 33.82], [0.46, 6.86, 31.61], [-0.96, 7.74, 30.52], [0.53, 8.68, 29.38], [1.69, 4.24, 40.58], [1.83, 5.99, 38.35], [0.34, 5.09, 37.19], [1.74, 4.2, 36.03], [1.87, 5.95, 33.82], [1.75, 4.19, 31.62], [0.34, 5.1, 30.49], [1.84, 5.95, 29.33], [2.0, 9.59, 40.58], [-2.66, 3.32, 38.35], [0.65, 10.44, 37.19], [2.05, 9.54, 36.03], [-2.62, 3.28, 33.82], [2.06, 9.54, 31.6], [0.66, 10.45, 30.46], [-2.64, 3.3, 29.26], [3.29, 6.92, 40.58], [3.43, 8.66, 38.35], [1.94, 7.77, 37.19], [3.34, 6.87, 36.03], [3.47, 8.62, 33.82], [3.34, 6.86, 31.6], [1.95, 7.75, 30.45], [3.45, 8.64, 29.32]], "relaxed_positions_A": [[-5.36, 13.8, 8.0], [-4.13, 9.63, 8.01], [2.69, 7.4, 8.24], [-8.62, 8.36, 7.42], [-5.56, 11.46, 8.18], [0.32, 3.4, 9.16], [-0.28, 5.41, 9.17], [-6.1, 13.5, 10.14], [-8.54, 8.38, 9.52], [-4.91, 9.45, 10.17], [-6.54, 11.17, 10.34], [1.87, 7.13, 10.42], [-3.19, 10.0, 11.74], [-4.39, 13.99, 11.75], [-4.89, 11.69, 12.04], [0.86, 4.64, 12.05], [3.6, 7.65, 12.09], [0.24, 7.75, 13.05], [-7.59, 9.75, 13.06], [-3.69, 9.86, 14.03], [1.46, 4.83, 14.05], [-4.88, 13.83, 14.08], [3.09, 7.51, 14.41], [-5.35, 11.52, 14.41], [-0.78, 6.34, 15.69], [0.44, 2.33, 15.69], [-2.47, 8.04, 16.03], [-6.38, 9.02, 16.05], [-3.66, 12.01, 16.07], [-6.99, 12.12, 17.05], [2.07, 6.1, 17.05], [-1.26, 6.22, 18.02], [-5.77, 9.2, 18.05], [-0.02, 2.17, 18.07], [-4.14, 11.89, 18.4], [4.31, 7.88, 18.4], [-8.01, 10.71, 19.69], [0.44, 6.7, 19.69], [-0.04, 4.39, 20.02], [-6.38, 13.39, 20.04], [-8.46, 8.36, 20.06], [-4.56, 8.48, 21.04], [-5.16, 10.48, 21.04], [1.23, 2.57, 21.97], [-5.78, 13.57, 22.04], [-0.03, 6.55, 22.06], [-8.97, 8.28, 22.4], [-0.5, 4.19, 22.38], [1.59, 7.06, 23.77], [-6.74, 11.06, 23.72], [-7.23, 8.76, 23.97], [-3.62, 9.94, 24.29], [1.24, 4.72, 23.96], [-4.79, 12.94, 24.99], [-5.34, 14.97, 25.07], [0.58, 6.71, 25.91], [-3.79, 9.66, 27.63], [-7.53, 10.84, 25.98], [0.43, 4.37, 26.06], [-7.99, 8.59, 26.15], [-2.93, 5.78, 8.0], [-1.7, 1.61, 8.01], [-4.54, 7.4, 8.24], [-1.39, 8.36, 7.42], [-3.13, 3.44, 8.18], [-2.11, 11.42, 9.16], [-2.71, 13.43, 9.17], [-3.67, 5.48, 10.14], [-1.31, 8.38, 9.52], [2.32, 9.45, 10.17], [0.69, 11.17, 10.34], [-5.36, 7.13, 10.42], [-0.76, 1.98, 11.74], [-1.96, 5.97, 11.75], [-2.46, 3.67, 12.04], [-1.56, 12.66, 12.05], [-3.63, 7.65, 12.09], [-6.99, 7.75, 13.05], [-0.36, 9.75, 13.06], [-1.26, 1.84, 14.03], [-5.77, 4.83, 14.05], [-2.45, 5.81, 14.08], [-4.14, 7.51, 14.41], [-2.92, 3.5, 14.41], [-3.21, 14.36, 15.69], [-1.99, 10.35, 15.69], [4.76, 8.04, 16.03], [0.85, 9.02, 16.05], [-1.23, 3.99, 16.07], [-4.56, 4.1, 17.05], [-5.16, 6.1, 17.05], [-3.69, 14.24, 18.02], [1.46, 9.2, 18.05], [-2.45, 10.19, 18.07], [-1.71, 3.87, 18.4], [-2.92, 7.88, 18.4], [-0.78, 10.71, 19.69], [-6.79, 6.7, 19.69], [-2.47, 12.41, 20.02], [-3.95, 5.38, 20.04], [-1.23, 8.36, 20.06], [2.67, 8.48, 21.04], [-2.73, 2.46, 21.04], [-1.21, 10.6, 21.98], [-3.36, 5.56, 22.04], [-7.25, 6.55, 22.05], [-1.75, 8.28, 22.38], [-2.94, 12.22, 22.36], [-5.62, 7.06, 23.76], [0.42, 11.08, 23.77], [-0.02, 8.79, 23.98], [-0.97, 1.97, 24.48], [-1.24, 12.74, 23.97], [-2.25, 4.79, 24.99], [-2.91, 6.8, 25.0], [-6.61, 6.73, 25.96], [1.88, 9.62, 27.65], [-0.57, 10.82, 26.05], [-2.16, 12.44, 26.05], [-0.87, 8.53, 26.11], [-6.62, 9.56, 40.61], [-6.48, 11.31, 38.38], [-7.97, 10.41, 37.22], [-6.57, 9.51, 36.07], [-6.44, 11.27, 33.86], [-6.57, 9.54, 31.63], [-7.98, 10.44, 30.5], [-6.55, 11.28, 29.22], [-5.33, 6.89, 40.61], [-5.19, 8.63, 38.38], [-6.68, 7.73, 37.22], [-5.28, 6.84, 36.07], [-5.15, 8.59, 33.86], [-5.29, 6.86, 31.62], [-6.71, 7.74, 30.5], [-5.23, 8.65, 29.29], [-4.03, 4.21, 40.61], [-3.9, 5.96, 38.38], [-5.38, 5.06, 37.22], [-3.98, 4.17, 36.07], [-3.86, 5.92, 33.86], [-4.0, 4.19, 31.61], [-5.4, 5.08, 30.44], [-3.91, 5.96, 29.31], [-5.02, 12.23, 40.61], [-4.88, 13.98, 38.38], [-6.37, 13.08, 37.22], [-4.97, 12.18, 36.07], [-4.84, 13.94, 33.86], [-5.0, 12.21, 31.6], [-6.39, 13.1, 30.43], [-4.89, 14.02, 29.32], [-3.73, 9.56, 40.61], [-3.59, 11.31, 38.38], [-5.08, 10.41, 37.22], [-3.68, 9.51, 36.07], [-3.55, 11.27, 33.86], [-3.71, 9.54, 31.62], [-5.11, 10.43, 30.44], [-3.6, 11.33, 29.33], [-2.43, 6.89, 40.61], [-2.3, 8.63, 38.38], [-3.78, 7.73, 37.22], [-2.38, 6.84, 36.07], [-2.26, 8.59, 33.86], [-2.42, 6.87, 31.64], [-3.81, 7.75, 30.44], [-2.31, 8.65, 29.36], [-1.14, 4.21, 40.61], [-1.0, 5.96, 38.38], [-2.49, 5.06, 37.22], [-1.09, 4.17, 36.07], [-0.96, 5.92, 33.86], [-1.13, 4.19, 31.64], [-2.51, 5.11, 30.47], [-1.02, 6.0, 29.38], [0.15, 1.54, 40.61], [0.29, 3.29, 38.38], [-1.2, 2.39, 37.22], [0.2, 1.49, 36.07], [0.33, 3.25, 33.86], [0.16, 1.51, 31.65], [-1.23, 2.4, 30.47], [0.28, 3.33, 29.42], [-8.22, 6.89, 40.61], [-8.08, 8.63, 38.38], [-4.77, 15.75, 37.22], [-8.17, 6.84, 36.07], [-8.04, 8.59, 33.86], [-8.19, 6.85, 31.64], [-4.8, 15.75, 30.49], [-8.11, 8.67, 29.45], [-2.13, 12.23, 40.61], [-6.79, 5.96, 38.38], [-3.48, 13.08, 37.22], [-2.08, 12.18, 36.07], [-6.75, 5.92, 33.86], [-2.09, 12.21, 31.6], [-3.5, 13.13, 30.47], [-6.81, 6.0, 29.32], [-0.83, 9.56, 40.61], [-0.7, 11.31, 38.38], [-2.18, 10.41, 37.22], [-0.78, 9.51, 36.07], [-0.66, 11.27, 33.86], [-0.82, 9.55, 31.64], [-2.2, 10.43, 30.44], [-0.68, 11.31, 29.25], [0.46, 6.89, 40.61], [0.6, 8.63, 38.38], [-0.89, 7.73, 37.22], [0.51, 6.84, 36.07], [0.64, 8.59, 33.86], [0.5, 6.87, 31.65], [-0.93, 7.74, 30.53], [0.56, 8.65, 29.38], [1.75, 4.21, 40.61], [1.89, 5.96, 38.38], [0.4, 5.06, 37.22], [1.8, 4.17, 36.07], [1.93, 5.92, 33.86], [1.8, 4.19, 31.63], [0.38, 5.1, 30.52], [1.84, 5.96, 29.34], [2.06, 9.56, 40.61], [-2.6, 3.29, 38.38], [0.71, 10.41, 37.22], [2.11, 9.51, 36.07], [-2.56, 3.25, 33.86], [2.09, 9.53, 31.62], [0.69, 10.43, 30.47], [-2.61, 3.31, 29.3], [3.35, 6.89, 40.61], [3.49, 8.63, 38.38], [2.0, 7.73, 37.22], [3.4, 6.84, 36.07], [3.53, 8.59, 33.86], [3.37, 6.86, 31.62], [1.99, 7.75, 30.45], [3.47, 8.66, 29.28]], "largest_force_eV_per_A": 0.077}, "notes_on_the_results": {"warnings": ["The Fermi level has reached r²SCAN's own valence band, whose carriers hold it back, so the barriers are less sure. The edges are read just behind the relaxed atoms.", "The joined cell has rearranged, moving an atom of S in LaOS by 2.6 Å, and another search could end elsewhere.", "The crystals have begun to react or mix, and the values include that. These atoms have lost at least half of their shortest bonds to their own crystal, and are bonded to the other: 2 S of LaOS (from S to Ti)."]}, "run_times": ["structure search with the learned potential PET-MAD and D3 (240 atoms): 497 s on 16 vCPUs (AMD EPYC).", "r²SCAN+rVV10 potentials and edges of a bulk crystal in our DFT code (12 atoms): 8 s on 16 vCPUs (AMD EPYC).", "HSE06 band edges of a bulk crystal in our DFT code (12 atoms): 12 s on 16 vCPUs (AMD EPYC).", "r²SCAN+rVV10 relaxation of a slab in our DFT code, 5 runs (120 to 240 atoms): 111 to 1,063 s each on 16 vCPUs (Intel Xeon).", "r²SCAN+rVV10 single point of a slab in our DFT code, 2 runs (240 atoms): 367 to 587 s each on 60 vCPUs (AMD EPYC, Intel Xeon).", "r²SCAN+rVV10 single point of a slab in our DFT code, 3 runs (120 atoms): 181 to 340 s each on 16 vCPUs (AMD EPYC, Intel Xeon)."]}